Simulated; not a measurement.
{"series": "Thermal ALD on C49-TiSi₂(021) from TiBr4", "what_changes": "the co-reactant", "about": "These values are gathered from the members' own records, and the series may have further members that aren't given here. A pair of members is compared in the methods that have both. The methods disagree on it if two put it in opposite orders, each by more than any stated margin, and it's otherwise too close to tell if one is within that margin. Signs are counted likewise. A percentage is null where the mean size is within the margin. Agreement between methods doesn't show that they're right.", "quantities": [{"quantity": "the lowest temperature at which the film grows, limited or not, in K", "methods_and_checks": ["Our own mean-field simulations of thermal ALD on one face of the film, every 25 °C from 50 to 650 °C, with rate constants from plane-wave DFT: rev-vdW-DF2's structures and vibrations, and each functional's single points. The model has only the film's own surface and buries free carbon only where a quantity says so, so it can miss the decomposition that ends a real window. It assumes that by-products never return, so that an uphill cycle can run, that a dose of Si or B limits itself, and that just one layer of a compound film can react in a cycle, and mixes freely. It also assumes that H and a co-reactant's own species don't crowd the precursor's, though in DFT's layers they do. Many windows rest on that, so a note gives rev-vdW-DF2's value with shared crowding where it differs. Each cycle has its own list of steps, whose choice can change a carbon-bearing precursor's growth hundreds of times, and decide whether there is any. A full layer can jam, since a step's products need their whole size in it, which can give a false lack of growth. Growth can be very sensitive to those sizes: making one residue 7% smaller cut one cycle's a hundredfold, and giving fragments that differ only in H their own sizes, in place of one, moved some onsets by over 200 K, in several functionals alike. Growth counts as the film's where it's near its composition, the precursor doesn't go on depositing with its residues, and no one foreign solid stays favoured, with over one atom a nm² of its foreign elements on the face, through all the doses (in unlimited growth, the precursor's) of the last cycle, or of most of the last ones where they swing. One usually is after some dose, so a real film may be impure. Growth doesn't count as self-limited where a longer dose of the precursor, or of a co-reactant with Al or Zn, was found to raise the deposit steeply, to several layers. All four functionals put every checked deposition from a halide, a carbonyl or RuO4 too far uphill, by about half of its enthalpy's mean size, so a lack of growth, or etching, may be false even where they agree. This model missed our pass mark against published processes (70% of each outcome right, and temperatures within 50 K, better than guessing their median and 75% in order). So did an earlier version, whose cases guided its changes. It ran at its own doses, on flat faces, and is fitted to no case, but wasn't built blind to any. Growth counted, self-limited or not, at any temperature that the paper tried, unless one foreign solid stayed favoured. The figures are rev-vdW-DF2's. Its new cases are too few for a pass. Of 6 processes that grew the metal, it grew it in 3, but all of those are just old cases with one more dose. In 6 that grew an oxide or a nitride, it grew no metal, but nothing else either. For 7 precursors, its temperatures of decomposition were a mean 219 K from the published ones (42% of the absolute temperature; +162 K with its sign), or 120 K (23%; +40 K) if their carbon can become graphite, against 85 K for guessing their median. Many of the published ones are only upper bounds, and one is disputed. On the old cases, which are no test of the changes, it grew the metal in 19 of the 24 that did (RPBE in 4, and rev-vdW-DF2 in 2 if every adsorbate crowds every other), and wrongly in 3 of the 11 that didn't. It was off by 78 K (16%; +58 K) in 18 lowest reported temperatures of growth, against 47 K for guessing, and by 267 K (50%; +255 K) in 8 of decomposition, or 126 K (24%; +37 K) with graphite, against 86 K. Temperatures outside 50 to 650 °C count as those ends, and without graphite 9 of the 15 precursors didn't decompose below 650 °C. Most of the processes that grew the metal burn the ligands of Ru, Rh or Ir, and none confirms the model's growth from a chloride, or of a silicide or an aluminide. The model also missed our pass mark on published processes for Co, Cu, Ni, Pt, W and four nitrides, with no silicide or aluminide among them. They were listed beforehand, but the model was then changed after runs on closely related cycles, and a few weren't calculated. In rev-vdW-DF2 it grew the metal in 13 of 15 that did (7 if every adsorbate crowds every other, and 4 in RPBE), though two of those were only a Cu precursor's own decomposition. The count stayed at 13 until more of nitrogen's steps were added, which made it 14, but that came after these results had been seen, so the gain is no test. It grew the metal in just 2 of 12 more that had been set aside as poorer tests. It grew a conducting nitride in 2 of 10 that did, and only from 450 °C. Of 28 that gave an oxide, another nitride or nothing, it wrongly grew the conductor in 11 (4 with that crowding), and nothing in 14. With O₂ or O₃ as the only co-reactant, all 12 processes of Co, Cu, Ni and W really gave oxides, but it gave the metal in 7. It was off by a mean 122 K (23% of the absolute temperature; +89 K with its sign) in 11 lowest reported temperatures of growth, most of all on the nitrides, against 79 K for guessing their median. In 11 temperatures of decomposition, many only bounds and none on Cu or Ni, it was off by 264 K (51%; +264 K), or 135 K (26%; +84 K) with graphite, against 66 K. Those figures count as 650 °C the 2 that didn't grow below that, and the 7 that didn't decompose (1 with graphite)."], "members": [{"member": "Si2Cl6 and then H2", "note": "None up to 923 K in rev-vdW-DF2, r²SCAN+rVV10, optB88-vdW and RPBE."}, {"member": "Si2H6", "note": "None up to 923 K in RPBE. With shared crowding, 623 K. ", "rev-vdW-DF2": 523.0, "r²SCAN+rVV10": 598.0, "optB88-vdW": 523.0}, {"member": "Si3H8", "note": "None up to 923 K in RPBE. With shared crowding, 623 K. ", "rev-vdW-DF2": 523.0, "r²SCAN+rVV10": 623.0, "optB88-vdW": 523.0}, {"member": "SiCl4 and then H2", "note": "None up to 923 K in rev-vdW-DF2, r²SCAN+rVV10, optB88-vdW and RPBE."}, {"member": "SiH2Cl2", "note": "None up to 923 K in rev-vdW-DF2, r²SCAN+rVV10, optB88-vdW and RPBE. "}, {"member": "SiH2I2", "note": "None up to 923 K in rev-vdW-DF2, r²SCAN+rVV10, optB88-vdW and RPBE. With shared crowding, 898 K. "}, {"member": "SiH3CH3", "note": "None up to 923 K in rev-vdW-DF2, r²SCAN+rVV10, optB88-vdW and RPBE. With shared crowding, 698 K. The cycles already deposit from 648 K in rev-vdW-DF2 (solid C) and 648 K in optB88-vdW (solid C), and only the favouring of that solid keeps this from counting. How much of it would form wasn't calculated. "}, {"member": "SiH3Cl", "note": "None up to 923 K in RPBE. With shared crowding, 623 K. Near or below the simulated amounts of SiCl*, DFT's layers rebuild the face or react, so their saturation is unsure, and a real face may go on reacting.", "rev-vdW-DF2": 523.0, "r²SCAN+rVV10": 598.0, "optB88-vdW": 523.0}, {"member": "SiH3N(CH3)2", "note": "None up to 923 K in rev-vdW-DF2, r²SCAN+rVV10, optB88-vdW and RPBE. With shared crowding, 623 K. The cycles already deposit from 598 K in rev-vdW-DF2 (solid C), 773 K in r²SCAN+rVV10 (solid C) and 598 K in optB88-vdW (solid C), and only the favouring of that solid keeps this from counting. How much of it would form wasn't calculated. "}, {"member": "SiH4", "note": "None up to 923 K in RPBE. With shared crowding, 623 K. ", "rev-vdW-DF2": 523.0, "r²SCAN+rVV10": 598.0, "optB88-vdW": 523.0}, {"member": "SiH4 and then H2", "note": "None up to 923 K in RPBE. With shared crowding, 623 K. ", "rev-vdW-DF2": 523.0, "r²SCAN+rVV10": 598.0, "optB88-vdW": 523.0}, {"member": "SiHCl3 and then H2", "note": "None up to 923 K in rev-vdW-DF2, r²SCAN+rVV10, optB88-vdW and RPBE. Near or below the simulated amounts of Cl*, DFT's layers rebuild the face or react, so their saturation is unsure, and a real face may go on reacting."}], "agreement": {"margin": 25.0, "all methods": {"on_each_member's_sign": {"agree": 5, "disagree": 0}, "on_each_pair's_order": {"agree": 0, "disagree": 0, "too_close_to_tell": 10}}, "r²SCAN+rVV10 against rev-vdW-DF2": {"on_each_member's_sign": {"agree": 5, "disagree": 0}, "on_each_pair's_order": {"agree": 0, "disagree": 0, "too_close_to_tell": 10}, "mean_difference": 80.0, "mean_absolute_difference_as_percent_of_the_mean_size": 15.3, "mean_absolute_difference_in_changes_between_members_as_percent_of_their_mean_size": null}, "optB88-vdW against rev-vdW-DF2": {"on_each_member's_sign": {"agree": 5, "disagree": 0}, "on_each_pair's_order": {"agree": 0, "disagree": 0, "too_close_to_tell": 10}, "mean_difference": 0.0, "mean_absolute_difference_as_percent_of_the_mean_size": 0.0, "mean_absolute_difference_in_changes_between_members_as_percent_of_their_mean_size": null}}}, {"quantity": "the width of the film's window of self-limited growth up to 400 °C, in K (25 for each temperature in it)", "methods_and_checks": ["Our own mean-field simulations of thermal ALD on one face of the film, every 25 °C from 50 to 650 °C, with rate constants from plane-wave DFT: rev-vdW-DF2's structures and vibrations, and each functional's single points. The model has only the film's own surface and buries free carbon only where a quantity says so, so it can miss the decomposition that ends a real window. It assumes that by-products never return, so that an uphill cycle can run, that a dose of Si or B limits itself, and that just one layer of a compound film can react in a cycle, and mixes freely. It also assumes that H and a co-reactant's own species don't crowd the precursor's, though in DFT's layers they do. Many windows rest on that, so a note gives rev-vdW-DF2's value with shared crowding where it differs. Each cycle has its own list of steps, whose choice can change a carbon-bearing precursor's growth hundreds of times, and decide whether there is any. A full layer can jam, since a step's products need their whole size in it, which can give a false lack of growth. Growth can be very sensitive to those sizes: making one residue 7% smaller cut one cycle's a hundredfold, and giving fragments that differ only in H their own sizes, in place of one, moved some onsets by over 200 K, in several functionals alike. Growth counts as the film's where it's near its composition, the precursor doesn't go on depositing with its residues, and no one foreign solid stays favoured, with over one atom a nm² of its foreign elements on the face, through all the doses (in unlimited growth, the precursor's) of the last cycle, or of most of the last ones where they swing. One usually is after some dose, so a real film may be impure. Growth doesn't count as self-limited where a longer dose of the precursor, or of a co-reactant with Al or Zn, was found to raise the deposit steeply, to several layers. All four functionals put every checked deposition from a halide, a carbonyl or RuO4 too far uphill, by about half of its enthalpy's mean size, so a lack of growth, or etching, may be false even where they agree. This model missed our pass mark against published processes (70% of each outcome right, and temperatures within 50 K, better than guessing their median and 75% in order). So did an earlier version, whose cases guided its changes. It ran at its own doses, on flat faces, and is fitted to no case, but wasn't built blind to any. Growth counted, self-limited or not, at any temperature that the paper tried, unless one foreign solid stayed favoured. The figures are rev-vdW-DF2's. Its new cases are too few for a pass. Of 6 processes that grew the metal, it grew it in 3, but all of those are just old cases with one more dose. In 6 that grew an oxide or a nitride, it grew no metal, but nothing else either. For 7 precursors, its temperatures of decomposition were a mean 219 K from the published ones (42% of the absolute temperature; +162 K with its sign), or 120 K (23%; +40 K) if their carbon can become graphite, against 85 K for guessing their median. Many of the published ones are only upper bounds, and one is disputed. On the old cases, which are no test of the changes, it grew the metal in 19 of the 24 that did (RPBE in 4, and rev-vdW-DF2 in 2 if every adsorbate crowds every other), and wrongly in 3 of the 11 that didn't. It was off by 78 K (16%; +58 K) in 18 lowest reported temperatures of growth, against 47 K for guessing, and by 267 K (50%; +255 K) in 8 of decomposition, or 126 K (24%; +37 K) with graphite, against 86 K. Temperatures outside 50 to 650 °C count as those ends, and without graphite 9 of the 15 precursors didn't decompose below 650 °C. Most of the processes that grew the metal burn the ligands of Ru, Rh or Ir, and none confirms the model's growth from a chloride, or of a silicide or an aluminide. The model also missed our pass mark on published processes for Co, Cu, Ni, Pt, W and four nitrides, with no silicide or aluminide among them. They were listed beforehand, but the model was then changed after runs on closely related cycles, and a few weren't calculated. In rev-vdW-DF2 it grew the metal in 13 of 15 that did (7 if every adsorbate crowds every other, and 4 in RPBE), though two of those were only a Cu precursor's own decomposition. The count stayed at 13 until more of nitrogen's steps were added, which made it 14, but that came after these results had been seen, so the gain is no test. It grew the metal in just 2 of 12 more that had been set aside as poorer tests. It grew a conducting nitride in 2 of 10 that did, and only from 450 °C. Of 28 that gave an oxide, another nitride or nothing, it wrongly grew the conductor in 11 (4 with that crowding), and nothing in 14. With O₂ or O₃ as the only co-reactant, all 12 processes of Co, Cu, Ni and W really gave oxides, but it gave the metal in 7. It was off by a mean 122 K (23% of the absolute temperature; +89 K with its sign) in 11 lowest reported temperatures of growth, most of all on the nitrides, against 79 K for guessing their median. In 11 temperatures of decomposition, many only bounds and none on Cu or Ni, it was off by 264 K (51%; +264 K), or 135 K (26%; +84 K) with graphite, against 66 K. Those figures count as 650 °C the 2 that didn't grow below that, and the 7 that didn't decompose (1 with graphite)."], "members": [{"member": "Si2Cl6 and then H2", "rev-vdW-DF2": 0.0, "r²SCAN+rVV10": 0.0, "optB88-vdW": 0.0, "RPBE": 0.0}, {"member": "Si2H6", "note": "With shared crowding, 75 K. ", "RPBE": 0.0}, {"member": "Si3H8", "note": "With shared crowding, 75 K. ", "RPBE": 0.0}, {"member": "SiCl4 and then H2", "rev-vdW-DF2": 0.0, "r²SCAN+rVV10": 0.0, "optB88-vdW": 0.0, "RPBE": 0.0}, {"member": "SiH2Cl2", "rev-vdW-DF2": 0.0, "r²SCAN+rVV10": 0.0, "optB88-vdW": 0.0, "RPBE": 0.0}, {"member": "SiH2I2", "rev-vdW-DF2": 0.0, "r²SCAN+rVV10": 0.0, "optB88-vdW": 0.0, "RPBE": 0.0}, {"member": "SiH3CH3", "rev-vdW-DF2": 0.0, "r²SCAN+rVV10": 0.0, "optB88-vdW": 0.0, "RPBE": 0.0}, {"member": "SiH3Cl", "note": "With shared crowding, 75 K. Near or below the simulated amounts of SiCl*, DFT's layers rebuild the face or react, so their saturation is unsure, and a real face may go on reacting.", "RPBE": 0.0}, {"member": "SiH3N(CH3)2", "note": "With shared crowding, 75 K. ", "rev-vdW-DF2": 0.0, "r²SCAN+rVV10": 0.0, "optB88-vdW": 0.0, "RPBE": 0.0}, {"member": "SiH4", "note": "With shared crowding, 75 K. ", "RPBE": 0.0}, {"member": "SiH4 and then H2", "note": "With shared crowding, 75 K. ", "RPBE": 0.0}, {"member": "SiHCl3 and then H2", "note": "Near or below the simulated amounts of Cl*, DFT's layers rebuild the face or react, so their saturation is unsure, and a real face may go on reacting.", "rev-vdW-DF2": 0.0, "r²SCAN+rVV10": 0.0, "optB88-vdW": 0.0, "RPBE": 0.0}]}]}